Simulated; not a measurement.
{"material": "Pnma TiSi(001) on P-4m2 HgCdTe₂(100) [zincblende (110)]", "family": "metals on semiconductors and insulators", "design": {"substrate": "HgCdTe2", "film": "TiSi", "fit": 1}, "method": "One abrupt interface between two stoichiometric slabs in vacuum, at 0 K, with the film strained to the substrate. Indices are on the axes of each space group's standard setting. Each crystal was relaxed beforehand in r²SCAN+rVV10 in VASP. The learned potential PET-MAD ranked its faces and endings, and with D3 chose the arrangement, and but for magnetic metals and some other magnets set the film's thinning and inner displacements and each slab's far face, which DFT holds as they are. r²SCAN+rVV10 in our DFT code (PAW, 480 eV, dipole correction) relaxed up to 6 Å on each side of the interface, and the same atoms of each slab alone, for up to three pairs of endings. The values are those of the pair with the highest work of separation less the cost of its two cuts, which is the potential's less what the bare slabs gain in DFT. Band edges are those of the unstrained bulk crystals in HSE06, plus any spin–orbit shift from r²SCAN in VASP, lined up by the atoms' potentials in each slab's middle, and followed to the interface along any field there.", "check_against_measurements": {"summary": "The barriers were compared with published measurements on 249 pairs, whatever face was measured and with a pair's two barriers related by its measured gap, and were 0.45 eV off for electrons and 0.53 for holes (root mean square), with the largest misses on wide gaps. Their differences between two substrates under one metal beat predicting none, though for electrons only narrowly without the gaps of over 5 eV, but those between two metals on one substrate didn't: they were 0.44 eV off against 0.38, though 70% of those measured at 0.2 eV or more had the right sign. The works were compared with those of 62 pairs, mostly from liquid drops on ceramics or glass and then raised by 28% (the median by which the solid metals' calculated surface energies exceed their liquids' measured surface tensions), and were 0.76 J/m² too high on average, most of all on nitrides, SiC and diamond, and their differences were worse than predicting none (1.04 against 0.54 J/m²). The dipole is unchecked. Where two metals' barriers were calculated to differ by 0.65 eV or more, the measured difference was typically a third of that, so a ranking of metals is the calculation's, and may not hold in real contacts. The 25 electron barriers that were calculated at 0.6 eV or less, with 1.5 eV or more for holes, were 0.5 eV too low on average. About a fifth of the library was added after this comparison: most of its magnets, ordered alloys and semimetals, every crystal of over 24 atoms, and those with Pr, Nd or a noble gas. Eleven electron barriers with those metals, seven of them Cr's, were then 0.77 eV off, or 0.43 without Cr on BN, which was 2.2 eV too low. Three more were stopped unfinished.", "properties": {"electron barrier": {"bar": "missed, with an error in a change of substrate of 0.63 eV, against a bar of 0.40 and 1.31 for predicting no change", "least_change_taken_as_resolved": "0.65 eV"}, "hole barrier": {"bar": "missed, with an error in a change of substrate of 0.80 eV, against a bar of 0.40 and 1.71 for predicting no change", "least_change_taken_as_resolved": "0.8 eV"}}, "failed": {"a barrier's change between two metals on one substrate": "an error of 0.44 eV, against a bar of 0.40 and 0.38 for predicting no change", "work of separation": "an error in a change of 1.04 J/m², against a bar of 0.45 and 0.54 for predicting no change"}}, "known_limit": "Against measurements of liquid metals on crystals with a gap, this method's works of separation did worse than predicting no change. They are those of ideal, clean faces, and can be many times the measured ones, above all on diamond, SiC and nitrides.", "warnings": ["Spin–orbit coupling may close or invert HgCdTe₂'s gap, which these edges don't allow for, so they may be out by a few tenths of an eV.", "Under this face, HgCdTe₂'s ordered cell has planes with unlike shares of Hg and Cd, where a random alloy's are alike. So its bare levels and the values belong to this ordering and ending, and needn't be the alloy's.", "HgCdTe₂ is a small ordered cell, which stands for a crystal whose mixed atoms are usually disordered. Its gap and band edges may differ from a random one's by a few tenths of an eV.", "Nothing tests how far the two crystals would react in time, or whether this interface could be grown. Other faces, endings or oxygen contents can give very different values."], "caution": "Some of these results are doubtful; see the notes after them.", "substrate": {"formula": "HgCdTe2", "space_group": "P-4m2", "lattice_lengths_A": [4.609, 4.609, 6.555], "face": "(100)", "cells_in_the_ending": 1, "outer_planes_before_relaxing": "HgTe, CdTe at 2.3 Å", "on_the_relaxed_bare_face": "each element's outermost atom lies at a depth of 0.0 Å for Te, 0.8 Å for Hg and 2.4 Å for Cd", "hse06_gap_eV": 0.43, "r2scan_rvv10_gap_without_spin_orbit_coupling_eV": 0.29, "spin_orbit_coupling_included": true, "bare_ionisation_energy_eV": 5.21, "bare_electron_affinity_eV": 4.77}, "film": {"formula": "TiSi", "space_group": "Pnma", "lattice_lengths_A": [6.5, 3.627, 4.988], "face": "(001)", "cells_in_the_ending": 1, "outer_planes_before_relaxing": "TiSi, TiSi at 1.2 Å, TiSi at 2.5 Å", "on_the_relaxed_bare_face": "each element's outermost atom lies at a depth of 0.0 Å for Si and 0.1 Å for Ti", "note": "The lattice lengths are the unstrained crystal's, and the bare levels the strained film's.", "bare_work_function_eV": 3.99}, "fit": "5 cells of TiSi(001) on 4 of HgCdTe₂(100), with [100] along [001], in 120.8 Å² and 180 atoms; the film is strained by +1.7% and +0.9% in the plane and −0.4% along its normal", "values": {"electron_barrier_eV": -0.39, "hole_barrier_eV": 0.83, "work_of_separation_J_per_m2": 1.39, "shortest_distance_across_A": 2.66, "interface_dipole_eV": -0.39}, "standard_errors": {"electron_barrier_eV": 0.39, "hole_barrier_eV": 0.39, "interface_dipole_eV": 0.39}, "definitions": {"electron_barrier_eV": "The substrate's conduction edge less the Fermi level.", "hole_barrier_eV": "The Fermi level less the substrate's valence edge.", "work_of_separation_J_per_m2": "The energy to part the interface into two relaxed slabs, with the film still strained.", "shortest_distance_across_A": "The shortest distance between an atom of the substrate and one of the film.", "interface_dipole_eV": "How far joining raises the film's levels against the substrate's, from where a common vacuum level puts them.", "standard_errors": "Rough allowances for tied endings, a field in a slab, charge in r²SCAN's bands or a semimetal's gap on the k-mesh. They aren't statistical, and leave out the method's own error."}, "search": ["the learned potential PET-MAD, with D3's dispersion, relaxed 32 placings of 2 pairs of endings, and has a work of separation of 1.51 J/m² for this one", "HgCdTe₂ ends, before relaxing and in one cell of its face, in HgTe, CdTe at 2.3 Å", "TiSi ends, before relaxing and in one cell of its face, in TiSi, TiSi at 1.2 Å, TiSi at 2.5 Å", "HgCdTe₂'s indices are on its ordered cell's axes, and its (100) is the (110) face of its parent zincblende"], "other_endings": ["in the same DFT with HgCdTe₂ ending in CdTe, HgTe at 2.3 Å, which ranks 0.22 J/m² behind: electron barrier −0.16 eV, hole barrier 0.59 eV, dipole −0.52 eV and work of separation 1.17 J/m², with a bare ionisation energy of 5.10 eV for HgCdTe₂ and Ti–Te nearest across (its joined cell's furthest atom, of Cd, moved 0.78 Å; less sure, for charge in r²SCAN's own bands and a negative barrier)"], "bonding": "shortest distance across 2.66 Å (Si–Te, the film's atom first); contacts within 1.17 times their covalent radii and 0.7 Å of both atoms' shortest: Si–Te 3.3 per nm² at 2.66–2.75 Å, Ti–Hg 6.6 per nm² at 2.70–3.04 Å, Ti–Te 6.6 per nm² at 2.71–3.02 Å", "structure": {"cell_A": [[0.0, 6.555, 0.0], [-18.436, 0.0, 0.0], [0.0, 0.0, 48.0]], "symbols": "Cd Te Hg Te Cd Te Hg Te Cd Te Hg Te Cd Te Hg Te Cd Te Hg Te Cd Te Hg Te Cd Te Hg Te Cd Te Hg Te Cd Te Hg Te Cd Te Hg Te Cd Te Hg Te Cd Te Hg Te Cd Te Hg Te Cd Te Hg Te Cd Te Hg Te Cd Te Hg Te Cd Te Hg Te Cd Te Hg Te Cd Te Hg Te Cd Te Hg Te Ti Si Si Ti Ti Si Si Ti Ti Si Si Ti Ti Si Si Ti Ti Si Si Ti Ti Si Si Ti Ti Si Si Ti Ti Si Si Ti Ti Si Si Ti Ti Si Si Ti Ti Si Si Ti Ti Si Si Ti Ti Si Si Ti Ti Si Si Ti Ti Si Si Ti Ti Si Si Ti Ti Si Si Ti Ti Si Si Ti Ti Si Si Ti Ti Si Si Ti Ti Si Si Ti Ti Si Si Ti Ti Si Si Ti Ti Si Si Ti Ti Si Si Ti", "substrate_atoms": 80, "positions_from_the_learned_potential_A": [[-11.52, 2.85, 7.89], [-13.82, 1.51, 7.07], [-13.82, 0.12, 9.5], [-11.52, 4.98, 9.66], [-11.52, 3.28, 11.92], [-13.83, 1.65, 11.92], [-13.83, 0.0, 14.22], [-11.52, 4.91, 14.22], [-11.52, 3.28, 16.53], [-13.83, 1.65, 16.53], [-13.83, 0.0, 18.83], [-11.52, 4.91, 18.83], [-11.52, 3.28, 21.14], [-13.83, 1.65, 21.14], [-13.83, 0.0, 23.44], [-11.52, 4.91, 23.44], [-11.46, 3.24, 25.64], [-13.76, 1.64, 25.77], [-13.1, 1.28, 28.49], [-11.07, 4.99, 27.92], [-6.91, 2.85, 7.89], [-9.21, 1.51, 7.07], [-9.22, 0.12, 9.5], [-6.91, 4.98, 9.66], [-6.91, 3.28, 11.92], [-9.22, 1.65, 11.92], [-9.22, 0.0, 14.22], [-6.91, 4.91, 14.22], [-6.91, 3.28, 16.53], [-9.22, 1.65, 16.53], [-9.22, 0.0, 18.83], [-6.91, 4.91, 18.83], [-6.91, 3.28, 21.14], [-9.22, 1.65, 21.14], [-9.22, 0.0, 23.44], [-6.91, 4.91, 23.44], [-6.9, 3.23, 25.64], [-9.19, 1.62, 25.76], [-9.14, 1.28, 28.53], [-7.21, 4.98, 27.92], [-2.3, 2.85, 7.89], [-4.61, 1.51, 7.07], [-4.61, 0.12, 9.5], [-2.3, 4.98, 9.66], [-2.3, 3.28, 11.92], [-4.61, 1.65, 11.92], [-4.61, 0.0, 14.22], [-2.3, 4.91, 14.22], [-2.3, 3.28, 16.53], [-4.61, 1.65, 16.53], [-4.61, 0.0, 18.83], [-2.3, 4.91, 18.83], [-2.3, 3.28, 21.14], [-4.61, 1.65, 21.14], [-4.61, 0.0, 23.44], [-2.3, 4.91, 23.44], [-2.32, 3.23, 25.66], [-4.62, 1.61, 25.78], [-5.17, 1.27, 28.51], [-3.32, 4.93, 27.89], [-16.13, 2.85, 7.89], [-18.43, 1.51, 7.07], [-18.43, 0.12, 9.5], [-16.13, 4.98, 9.66], [-16.13, 3.28, 11.92], [0.0, 1.65, 11.92], [0.0, 0.0, 14.22], [-16.13, 4.91, 14.22], [-16.13, 3.28, 16.53], [0.0, 1.65, 16.53], [0.0, 0.0, 18.83], [-16.13, 4.91, 18.83], [-16.13, 3.28, 21.14], [0.0, 1.65, 21.14], [0.0, 0.0, 23.44], [-16.13, 4.91, 23.44], [-16.07, 3.27, 25.74], [-18.41, 1.68, 25.91], [-1.06, 1.17, 28.52], [-14.99, 5.0, 27.89], [-12.81, 1.85, 40.83], [-14.65, 0.16, 40.93], [-14.65, 3.52, 40.01], [-12.81, 5.36, 39.8], [-14.65, 1.13, 38.5], [-12.81, 2.95, 38.47], [-12.81, 6.21, 37.4], [-14.65, 4.39, 37.36], [-12.8, 2.05, 36.07], [-14.65, 0.22, 35.99], [-14.65, 3.5, 34.94], [-12.8, 5.31, 34.87], [-14.65, 1.11, 33.59], [-12.81, 2.93, 33.51], [-12.83, 6.21, 32.48], [-14.66, 4.38, 32.4], [-12.84, 2.06, 31.09], [-14.72, 0.25, 31.05], [-14.72, 3.35, 29.98], [-12.88, 5.24, 30.01], [-16.49, 1.85, 40.83], [-18.34, 0.16, 40.93], [-18.34, 3.52, 40.01], [-16.49, 5.36, 39.8], [-18.34, 1.13, 38.5], [-16.49, 2.95, 38.47], [-16.49, 6.21, 37.4], [-18.34, 4.39, 37.36], [-16.49, 2.05, 36.07], [-18.34, 0.22, 35.99], [-18.34, 3.5, 34.94], [-16.49, 5.31, 34.9], [-18.33, 1.12, 33.61], [-16.49, 2.93, 33.55], [-16.5, 6.21, 32.54], [-18.33, 4.38, 32.45], [-16.55, 2.09, 31.18], [-18.29, 0.22, 31.06], [-18.34, 3.47, 29.97], [-16.55, 5.18, 30.09], [-1.75, 1.85, 40.83], [-3.59, 0.16, 40.93], [-3.59, 3.52, 40.01], [-1.75, 5.36, 39.8], [-3.59, 1.13, 38.5], [-1.74, 2.95, 38.47], [-1.74, 6.21, 37.4], [-3.59, 4.39, 37.36], [-1.74, 2.05, 36.07], [-3.59, 0.22, 35.99], [-3.59, 3.5, 34.94], [-1.74, 5.31, 34.89], [-3.58, 1.11, 33.6], [-1.74, 2.92, 33.52], [-1.73, 6.21, 32.51], [-3.57, 4.39, 32.39], [-1.68, 2.06, 31.12], [-3.55, 0.24, 31.08], [-3.53, 3.35, 29.99], [-1.69, 5.25, 30.06], [-5.43, 1.85, 40.83], [-7.28, 0.16, 40.93], [-7.28, 3.52, 40.01], [-5.43, 5.36, 39.8], [-7.28, 1.13, 38.5], [-5.43, 2.95, 38.47], [-5.43, 6.21, 37.4], [-7.27, 4.39, 37.36], [-5.43, 2.05, 36.07], [-7.27, 0.22, 35.99], [-7.27, 3.5, 34.94], [-5.43, 5.31, 34.87], [-7.27, 1.1, 33.59], [-5.43, 2.92, 33.51], [-5.42, 6.21, 32.48], [-7.27, 4.38, 32.39], [-5.41, 2.06, 31.1], [-7.26, 0.23, 31.05], [-7.26, 3.36, 29.98], [-5.37, 5.23, 30.0], [-9.12, 1.85, 40.83], [-10.96, 0.16, 40.93], [-10.96, 3.52, 40.01], [-9.12, 5.36, 39.8], [-10.96, 1.13, 38.5], [-9.12, 2.95, 38.47], [-9.12, 6.21, 37.4], [-10.96, 4.39, 37.36], [-9.12, 2.05, 36.07], [-10.96, 0.22, 35.99], [-10.96, 3.5, 34.94], [-9.12, 5.31, 34.87], [-10.97, 1.1, 33.59], [-9.12, 2.93, 33.51], [-9.12, 6.21, 32.48], [-10.98, 4.39, 32.39], [-9.12, 2.06, 31.11], [-10.99, 0.23, 31.05], [-10.99, 3.36, 29.98], [-9.13, 5.23, 29.99]], "relaxed_positions_A": [[-11.52, 2.85, 7.89], [-13.82, 1.51, 7.07], [-13.82, 0.12, 9.5], [-11.52, 4.98, 9.66], [-11.52, 3.28, 11.92], [-13.83, 1.65, 11.92], [-13.83, 0.0, 14.22], [-11.52, 4.91, 14.22], [-11.52, 3.28, 16.53], [-13.83, 1.65, 16.53], [-13.83, 0.0, 18.83], [-11.52, 4.91, 18.83], [-11.52, 3.28, 21.14], [-13.83, 1.65, 21.14], [-13.83, 0.0, 23.44], [-11.52, 4.91, 23.44], [-11.47, 3.23, 25.66], [-13.76, 1.64, 25.73], [-13.11, 1.29, 28.49], [-11.07, 5.01, 27.91], [-6.91, 2.85, 7.89], [-9.21, 1.51, 7.07], [-9.22, 0.12, 9.5], [-6.91, 4.98, 9.66], [-6.91, 3.28, 11.92], [-9.22, 1.65, 11.92], [-9.22, 0.0, 14.22], [-6.91, 4.91, 14.22], [-6.91, 3.28, 16.53], [-9.22, 1.65, 16.53], [-9.22, 0.0, 18.83], [-6.91, 4.91, 18.83], [-6.91, 3.28, 21.14], [-9.22, 1.65, 21.14], [-9.22, 0.0, 23.44], [-6.91, 4.91, 23.44], [-6.89, 3.23, 25.66], [-9.18, 1.63, 25.72], [-9.15, 1.32, 28.52], [-7.21, 5.02, 27.91], [-2.3, 2.85, 7.89], [-4.61, 1.51, 7.07], [-4.61, 0.12, 9.5], [-2.3, 4.98, 9.66], [-2.3, 3.28, 11.92], [-4.61, 1.65, 11.92], [-4.61, 0.0, 14.22], [-2.3, 4.91, 14.22], [-2.3, 3.28, 16.53], [-4.61, 1.65, 16.53], [-4.61, 0.0, 18.83], [-2.3, 4.91, 18.83], [-2.3, 3.28, 21.14], [-4.61, 1.65, 21.14], [-4.61, 0.0, 23.44], [-2.3, 4.91, 23.44], [-2.28, 3.21, 25.69], [-4.61, 1.62, 25.74], [-5.2, 1.29, 28.51], [-3.31, 4.93, 27.89], [-16.13, 2.85, 7.89], [-18.43, 1.51, 7.07], [-18.43, 0.12, 9.5], [-16.13, 4.98, 9.66], [-16.13, 3.28, 11.92], [0.0, 1.65, 11.92], [0.0, 0.0, 14.22], [-16.13, 4.91, 14.22], [-16.13, 3.28, 16.53], [0.0, 1.65, 16.53], [0.0, 0.0, 18.83], [-16.13, 4.91, 18.83], [-16.13, 3.28, 21.14], [0.0, 1.65, 21.14], [0.0, 0.0, 23.44], [-16.13, 4.91, 23.44], [-16.06, 3.28, 25.79], [-18.39, 1.65, 25.89], [-1.09, 1.17, 28.53], [-15.03, 5.05, 27.87], [-12.81, 1.81, 40.89], [-14.65, 0.13, 40.98], [-14.65, 3.48, 40.07], [-12.81, 5.33, 39.85], [-14.65, 1.09, 38.55], [-12.81, 2.91, 38.52], [-12.81, 6.17, 37.45], [-14.65, 4.35, 37.41], [-12.81, 2.02, 36.12], [-14.65, 0.19, 36.04], [-14.65, 3.46, 35.0], [-12.81, 5.29, 34.91], [-14.66, 1.08, 33.63], [-12.81, 2.89, 33.54], [-12.83, 6.19, 32.5], [-14.67, 4.35, 32.44], [-12.85, 2.02, 31.12], [-14.73, 0.19, 31.05], [-14.72, 3.35, 30.01], [-12.9, 5.22, 30.0], [-16.5, 1.81, 40.89], [-18.34, 0.13, 40.98], [-18.34, 3.48, 40.07], [-16.5, 5.33, 39.85], [-18.34, 1.09, 38.55], [-16.5, 2.91, 38.52], [-16.5, 6.17, 37.45], [-18.34, 4.35, 37.41], [-16.5, 2.02, 36.12], [-18.34, 0.19, 36.04], [-18.34, 3.46, 35.0], [-16.49, 5.28, 34.94], [-18.33, 1.09, 33.64], [-16.49, 2.91, 33.59], [-16.5, 6.18, 32.57], [-18.33, 4.34, 32.48], [-16.54, 2.06, 31.22], [-18.29, 0.18, 31.04], [-18.35, 3.42, 29.97], [-16.56, 5.12, 30.11], [-1.75, 1.81, 40.89], [-3.59, 0.13, 40.98], [-3.59, 3.48, 40.07], [-1.75, 5.33, 39.85], [-3.59, 1.09, 38.55], [-1.75, 2.91, 38.52], [-1.75, 6.17, 37.45], [-3.59, 4.35, 37.41], [-1.75, 2.02, 36.12], [-3.59, 0.19, 36.04], [-3.59, 3.46, 35.0], [-1.75, 5.28, 34.93], [-3.59, 1.07, 33.63], [-1.75, 2.89, 33.55], [-1.73, 6.19, 32.54], [-3.57, 4.37, 32.45], [-1.7, 2.01, 31.15], [-3.55, 0.19, 31.07], [-3.54, 3.36, 30.02], [-1.7, 5.21, 30.08], [-5.44, 1.81, 40.89], [-7.28, 0.13, 40.98], [-7.28, 3.48, 40.07], [-5.44, 5.33, 39.85], [-7.28, 1.09, 38.55], [-5.44, 2.91, 38.52], [-5.43, 6.17, 37.45], [-7.28, 4.35, 37.41], [-5.43, 2.02, 36.12], [-7.28, 0.19, 36.04], [-7.28, 3.46, 35.0], [-5.43, 5.29, 34.92], [-7.28, 1.07, 33.63], [-5.43, 2.9, 33.54], [-5.42, 6.18, 32.51], [-7.27, 4.36, 32.44], [-5.41, 2.02, 31.13], [-7.26, 0.18, 31.05], [-7.26, 3.38, 30.02], [-5.37, 5.21, 30.01], [-9.12, 1.81, 40.89], [-10.97, 0.13, 40.98], [-10.97, 3.48, 40.07], [-9.12, 5.33, 39.85], [-10.97, 1.09, 38.55], [-9.12, 2.91, 38.52], [-9.12, 6.17, 37.45], [-10.96, 4.35, 37.41], [-9.12, 2.02, 36.12], [-10.96, 0.19, 36.04], [-10.96, 3.46, 35.0], [-9.12, 5.29, 34.91], [-10.97, 1.07, 33.62], [-9.12, 2.89, 33.54], [-9.13, 6.19, 32.5], [-10.98, 4.37, 32.44], [-9.13, 2.03, 31.13], [-11.0, 0.18, 31.04], [-11.0, 3.38, 30.02], [-9.13, 5.21, 30.0]], "largest_force_eV_per_A": 0.015}, "notes_on_the_results": {"warnings": ["The Fermi level has reached r²SCAN's own conduction band, whose carriers hold it back, so the barriers are less sure. The edges are read just behind the relaxed atoms.", "A negative barrier's size isn't reliable, since the edges were corrected after the charge had settled, and the k-mesh misses the band's extremum. It means that there is little or no barrier, and that the other is about the gap.", "The joined cell has rearranged, moving an atom of Hg in HgCdTe₂ by 1.7 Å, and another search could end elsewhere."]}, "run_times": ["structure search with the learned potential PET-MAD and D3 (180 atoms): 450 s on 16 vCPUs (AMD EPYC).", "r²SCAN+rVV10 potentials and edges of a bulk crystal in our DFT code (4 atoms): 4 s on 16 vCPUs (AMD EPYC).", "HSE06 band edges of a bulk crystal in our DFT code (4 atoms): 8 s on 16 vCPUs (AMD EPYC).", "r²SCAN+rVV10 relaxation of a slab in our DFT code, 5 runs (80 to 180 atoms): 102 to 1,493 s each on 16 vCPUs (AMD EPYC).", "r²SCAN+rVV10 single point of a slab in our DFT code, 2 runs (180 atoms): 192 to 207 s each on 60 vCPUs (AMD EPYC).", "r²SCAN+rVV10 single point of a slab in our DFT code, 3 runs (80 to 100 atoms): 49 to 173 s each on 16 vCPUs (AMD EPYC)."]}